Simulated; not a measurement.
{"material": "Pnma LaGaO₃(100) on Pnma SrTa₂O₆(100)", "family": "junctions of semiconductors and insulators", "design": {"substrate": "SrTa2O6", "film": "LaGaO3", "fit": 1}, "method": "One abrupt interface between two stoichiometric slabs in vacuum, at 0 K, with the film strained to the substrate. Indices are on the axes of each space group's standard setting. Each crystal was relaxed beforehand in r²SCAN+rVV10 in VASP. The learned potential PET-MAD ranked its faces and endings, and with D3 chose the arrangement, and but for magnetic metals and some other magnets set the film's thinning and inner displacements and each slab's far face, which DFT holds as they are. r²SCAN+rVV10 in our DFT code (PAW, 480 eV, dipole correction) relaxed up to 6 Å on each side of the interface, and the same atoms of each slab alone, for up to three pairs of endings. The values are those of the pair with the highest work of separation less the cost of its two cuts, which is the potential's less what the bare slabs gain in DFT. Band edges are those of the unstrained bulk crystals in HSE06, plus any spin–orbit shift from r²SCAN in VASP, lined up by the atoms' potentials in each slab's middle, and followed to the interface along any field there.", "check_against_measurements": {"summary": "The valence offsets were compared with published measurements on 103 pairs, whatever face was measured, and the conduction offsets on 40, many of them derived from measured gaps. They were 0.91 and 0.93 eV off (root mean square). Half of the valence offsets were within 0.38 eV, but 19 missed by over 1 eV, and the worst by 3.9 eV. Sorted afterwards, those with a face that is said to be made neutral by a partly filled plane, or with a warning of a field, did no better than predicting no change, and those with a gap of over 6 eV were about 1.2 eV off. The work and the dipole are unchecked. About a fifth of the library was added after this comparison: most of its magnets, ordered alloys and semimetals, every crystal of over 24 atoms, and those with Pr, Nd or a noble gas.", "properties": {"valence offset": {"bar": "missed, with a mean error in a change of 0.92 eV, against a bar of 0.35 and 1.76 for predicting no change", "least_change_taken_as_resolved": "0.95 eV"}, "conduction offset": {"bar": "missed, with a mean error in a change of 0.70 eV, against a bar of 0.35 and 1.42 for predicting no change", "least_change_taken_as_resolved": "0.95 eV"}}}, "warnings": ["Only those faces of SrTa₂O₆ that have small cells were tried, so it may have one of lower energy.", "Nothing tests how far the two crystals would react in time, or whether this interface could be grown. Other faces, endings or oxygen contents can give very different values."], "caution": "Some of these results are doubtful; see the notes after them.", "substrate": {"formula": "SrTa2O6", "space_group": "Pnma", "lattice_lengths_A": [11.004, 7.622, 5.608], "face": "(100)", "cells_in_the_ending": 1, "outer_planes_before_relaxing": "SrO₂, Ta₂O₂ at 1.3 Å, O₂ at 2.1 Å, O₂ at 2.9 Å", "on_the_relaxed_bare_face": "each element's outermost atom lies at a depth of 0.0 Å for O, 0.4 Å for Sr and 1.6 Å for Ta", "hse06_gap_eV": 4.8, "r2scan_rvv10_gap_without_spin_orbit_coupling_eV": 3.81, "spin_orbit_coupling_included": true, "bare_ionisation_energy_eV": 7.84, "bare_electron_affinity_eV": 3.03}, "film": {"formula": "LaGaO3", "space_group": "Pnma", "lattice_lengths_A": [5.491, 7.771, 5.51], "face": "(100)", "cells_in_the_ending": 1, "outer_planes_before_relaxing": "O₂, La₂Ga₂O₂ at 1.2 Å, O₄ at 2.6 Å (the cut goes through a plane of O₄, and leaves it partly filled, with O₂)", "on_the_relaxed_bare_face": "each element's outermost atom lies at a depth of 0.0 Å for O, 0.9 Å for La and 1.0 Å for Ga", "note": "The lattice lengths are the unstrained crystal's, and the bare levels the strained film's.", "hse06_gap_eV": 5.5, "r2scan_rvv10_gap_without_spin_orbit_coupling_eV": 4.46, "spin_orbit_coupling_included": true, "bare_ionisation_energy_eV": 7.62, "bare_electron_affinity_eV": 2.11}, "fit": "1 cell of LaGaO₃(100) on 1 of SrTa₂O₆(100), with [001] along [001], in 42.7 Å² and 142 atoms; the film is strained by +1.8% and −1.9% in the plane and +0.2% along its normal", "values": {"valence_offset_eV": 0.4, "conduction_offset_eV": 1.1, "work_of_separation_J_per_m2": 2.73, "shortest_distance_across_A": 2.02, "interface_dipole_eV": 0.18, "alignment": "staggered (type II), with the lower conduction edge in SrTa₂O₆ and the higher valence edge in LaGaO₃"}, "standard_errors": {}, "definitions": {"valence_offset_eV": "The film's valence edge less the substrate's.", "conduction_offset_eV": "The film's conduction edge less the substrate's.", "work_of_separation_J_per_m2": "The energy to part the interface into two relaxed slabs, with the film still strained.", "shortest_distance_across_A": "The shortest distance between an atom of the substrate and one of the film.", "interface_dipole_eV": "How far joining raises the film's levels against the substrate's, from where a common vacuum level puts them."}, "search": ["the learned potential PET-MAD, with D3's dispersion, relaxed 32 placings of 2 pairs of endings, and has a work of separation of 2.72 J/m² for this one", "SrTa₂O₆ ends, before relaxing and in one cell of its face, in SrO₂, Ta₂O₂ at 1.3 Å, O₂ at 2.1 Å, O₂ at 2.9 Å", "LaGaO₃ ends, before relaxing and in one cell of its face, in O₂, La₂Ga₂O₂ at 1.2 Å, O₄ at 2.6 Å (the cut goes through a plane of O₄, and leaves it partly filled, with O₂)"], "other_endings": ["in the same DFT with LaGaO₃ ending in O₂, La₂Ga₂O₂ at 1.5 Å, O₄ at 2.9 Å (the cut goes through a plane of O₄, and leaves it partly filled, with O₂), which ranks 0.20 J/m² behind: valence offset +0.55 eV, conduction offset +1.25 eV, dipole +0.43 eV and work of separation 2.53 J/m², with a bare ionisation energy of 7.71 eV for LaGaO₃ and Ga–O nearest across (its joined cell's furthest atom, of O, moved 2.76 Å; less sure, for a rearranged joined cell)"], "bonding": "shortest distance across 2.02 Å (Ga–O, the film's atom first); contacts within 1.17 times their covalent radii and 0.7 Å of both atoms' shortest: Ga–O 4.7 per nm² at 2.02 Å, O–Ta 4.7 per nm² at 2.06 Å, O–Sr 7.0 per nm² at 2.55–2.56 Å, La–O 9.4 per nm² at 2.61–3.01 Å", "structure": {"cell_A": [[5.608, 0.0, 0.0], [0.0, 7.622, 0.0], [0.0, 0.0, 53.76]], "symbols": "O O Sr O Ta Ta O O O O O O Ta Ta O Sr O O O O Sr O Ta Ta O O O O O O Ta Ta O Sr O O O O Sr O Ta Ta O O O O O O Ta Ta O Sr O O O O Sr O Ta Ta O O O O O O Ta Ta O Sr O O O O La O Ga Ga O La O O O O La O Ga Ga O La O O O O La O Ga Ga O La O O O O La O Ga Ga O La O O O O La O Ga Ga O La O O O O La O Ga Ga O La O O O O La O Ga Ga O La O O", "substrate_atoms": 72, "positions_from_the_learned_potential_A": [[3.25, 0.17, 6.52], [3.26, 3.65, 6.52], [4.84, 1.91, 6.91], [1.99, 5.72, 7.97], [2.43, 7.59, 8.11], [2.44, 3.85, 8.11], [2.75, 1.91, 8.48], [0.53, 3.45, 8.49], [0.52, 0.36, 8.49], [3.59, 4.26, 9.58], [3.59, 7.18, 9.58], [0.25, 5.72, 10.24], [5.37, 0.01, 10.25], [5.37, 3.79, 10.25], [4.87, 1.91, 10.42], [2.58, 5.72, 11.45], [1.22, 0.27, 11.55], [1.22, 3.55, 11.55], [4.38, 7.36, 12.08], [4.38, 4.08, 12.08], [3.02, 1.91, 12.25], [0.79, 5.72, 13.25], [0.21, 7.59, 13.39], [0.21, 3.84, 13.39], [5.43, 1.91, 13.44], [2.02, 3.43, 14.16], [2.02, 0.38, 14.16], [4.83, 4.19, 14.98], [4.83, 7.24, 14.98], [2.62, 5.72, 15.7], [3.02, 0.03, 15.75], [3.02, 3.78, 15.75], [3.59, 1.91, 15.89], [0.21, 5.72, 16.89], [1.58, 0.26, 17.06], [1.58, 3.55, 17.06], [4.03, 7.36, 17.59], [4.03, 4.08, 17.59], [5.39, 1.91, 17.76], [2.01, 5.72, 18.75], [2.59, 7.59, 18.89], [2.59, 3.84, 18.89], [2.99, 1.91, 18.94], [0.78, 3.43, 19.66], [0.78, 0.38, 19.66], [3.59, 4.19, 20.48], [3.59, 7.24, 20.48], [0.18, 5.72, 21.21], [5.4, 0.03, 21.26], [5.4, 3.78, 21.26], [4.82, 1.91, 21.39], [2.59, 5.72, 22.39], [1.22, 0.26, 22.56], [1.22, 3.55, 22.56], [4.37, 7.36, 23.06], [4.37, 4.07, 23.06], [3.02, 1.9, 23.33], [0.76, 5.72, 24.35], [0.19, 7.61, 24.37], [0.19, 3.82, 24.37], [5.44, 1.91, 24.37], [1.93, 3.46, 25.32], [1.93, 0.35, 25.32], [4.64, 4.1, 25.83], [4.63, 7.33, 25.83], [2.67, 5.72, 26.96], [2.97, 0.05, 26.93], [2.97, 3.76, 26.93], [3.42, 1.91, 27.19], [0.17, 5.72, 27.29], [1.57, 0.17, 28.26], [1.57, 3.64, 28.26], [1.99, 3.73, 47.24], [1.99, 0.08, 47.24], [2.85, 5.72, 46.34], [5.39, 1.91, 46.47], [0.38, 0.08, 46.23], [0.38, 3.73, 46.23], [0.36, 5.71, 46.23], [2.99, 1.91, 46.18], [4.28, 4.01, 45.1], [4.28, 7.42, 45.1], [1.4, 3.53, 44.63], [1.4, 0.27, 44.63], [0.11, 5.72, 43.67], [3.37, 1.91, 43.5], [2.99, 0.01, 43.52], [2.99, 3.8, 43.52], [2.62, 5.72, 43.56], [0.18, 1.91, 43.34], [4.5, 4.1, 42.26], [4.5, 7.33, 42.26], [1.72, 3.54, 41.99], [1.72, 0.27, 41.99], [3.0, 5.72, 40.86], [5.39, 1.91, 40.8], [0.18, 0.0, 40.75], [0.18, 3.81, 40.75], [0.58, 5.72, 40.69], [2.97, 1.91, 40.64], [4.25, 4.08, 39.51], [4.25, 7.35, 39.51], [1.45, 3.54, 39.23], [1.45, 0.27, 39.23], [0.17, 5.72, 38.11], [3.38, 1.91, 38.05], [2.98, 0.0, 38.0], [2.98, 3.81, 38.0], [2.59, 5.72, 37.94], [0.19, 1.91, 37.89], [4.52, 4.08, 36.76], [4.52, 7.35, 36.76], [1.72, 3.54, 36.48], [1.72, 0.27, 36.48], [3.0, 5.72, 35.36], [5.39, 1.91, 35.3], [0.18, 0.0, 35.25], [0.18, 3.81, 35.25], [0.58, 5.72, 35.19], [2.97, 1.91, 35.13], [4.27, 4.08, 34.0], [4.27, 7.35, 34.0], [1.47, 3.52, 33.77], [1.47, 0.29, 33.77], [0.15, 5.72, 32.56], [3.36, 1.91, 32.53], [2.98, 7.62, 32.52], [2.97, 3.81, 32.52], [2.59, 5.72, 32.49], [0.19, 1.91, 32.41], [4.47, 4.07, 31.24], [4.47, 7.36, 31.24], [1.68, 3.55, 31.02], [1.68, 0.26, 31.02], [2.97, 5.72, 29.92], [5.41, 1.91, 29.9], [0.17, 0.03, 29.72], [0.17, 3.78, 29.71], [0.54, 5.72, 29.82], [3.01, 1.91, 29.77], [4.22, 4.1, 28.53], [4.22, 7.33, 28.53]], "relaxed_positions_A": [[3.25, 0.17, 6.52], [3.26, 3.65, 6.52], [4.84, 1.91, 6.91], [1.99, 5.72, 7.97], [2.43, 7.59, 8.11], [2.44, 3.85, 8.11], [2.75, 1.91, 8.48], [0.53, 3.45, 8.49], [0.52, 0.36, 8.49], [3.59, 4.26, 9.58], [3.59, 7.18, 9.58], [0.25, 5.72, 10.24], [5.37, 0.01, 10.25], [5.37, 3.79, 10.25], [4.87, 1.91, 10.42], [2.58, 5.72, 11.45], [1.22, 0.27, 11.55], [1.22, 3.55, 11.55], [4.38, 7.36, 12.08], [4.38, 4.08, 12.08], [3.02, 1.91, 12.25], [0.79, 5.72, 13.25], [0.21, 7.59, 13.39], [0.21, 3.84, 13.39], [5.43, 1.91, 13.44], [2.02, 3.43, 14.16], [2.02, 0.38, 14.16], [4.83, 4.19, 14.98], [4.83, 7.24, 14.98], [2.62, 5.72, 15.7], [3.02, 0.03, 15.75], [3.02, 3.78, 15.75], [3.59, 1.91, 15.89], [0.21, 5.72, 16.89], [1.58, 0.26, 17.06], [1.58, 3.55, 17.06], [4.03, 7.36, 17.59], [4.03, 4.08, 17.59], [5.39, 1.91, 17.76], [2.01, 5.72, 18.75], [2.59, 7.59, 18.89], [2.59, 3.84, 18.89], [2.99, 1.91, 18.94], [0.78, 3.43, 19.66], [0.78, 0.38, 19.66], [3.59, 4.19, 20.48], [3.59, 7.24, 20.48], [0.18, 5.72, 21.21], [5.4, 0.03, 21.26], [5.4, 3.78, 21.26], [4.82, 1.91, 21.39], [2.59, 5.72, 22.39], [1.22, 0.26, 22.56], [1.22, 3.55, 22.56], [4.37, 7.36, 23.06], [4.37, 4.08, 23.06], [3.02, 1.91, 23.31], [0.75, 5.72, 24.35], [0.2, 7.62, 24.37], [0.2, 3.82, 24.37], [5.42, 1.91, 24.38], [1.94, 3.45, 25.31], [1.94, 0.36, 25.31], [4.64, 4.1, 25.84], [4.64, 7.33, 25.84], [2.66, 5.72, 26.93], [2.97, 0.05, 26.92], [2.97, 3.76, 26.92], [3.42, 1.91, 27.19], [0.18, 5.72, 27.3], [1.57, 0.17, 28.26], [1.57, 3.64, 28.26], [1.99, 3.73, 47.25], [1.99, 0.08, 47.25], [2.85, 5.72, 46.35], [5.39, 1.91, 46.48], [0.38, 0.08, 46.23], [0.38, 3.73, 46.24], [0.36, 5.71, 46.24], [2.99, 1.91, 46.18], [4.28, 4.01, 45.11], [4.28, 7.42, 45.11], [1.4, 3.53, 44.64], [1.4, 0.27, 44.64], [0.11, 5.72, 43.68], [3.37, 1.91, 43.51], [2.99, 0.01, 43.52], [2.99, 3.8, 43.52], [2.62, 5.72, 43.57], [0.18, 1.91, 43.35], [4.5, 4.1, 42.27], [4.5, 7.33, 42.26], [1.72, 3.54, 41.99], [1.72, 0.27, 41.99], [3.0, 5.72, 40.87], [5.39, 1.91, 40.81], [0.18, -0.0, 40.76], [0.18, 3.81, 40.76], [0.58, 5.72, 40.7], [2.97, 1.91, 40.64], [4.25, 4.08, 39.52], [4.25, 7.35, 39.52], [1.45, 3.54, 39.24], [1.45, 0.27, 39.24], [0.17, 5.72, 38.12], [3.38, 1.91, 38.06], [2.98, 0.0, 38.0], [2.98, 3.81, 38.0], [2.59, 5.72, 37.95], [0.19, 1.91, 37.89], [4.52, 4.08, 36.77], [4.52, 7.35, 36.76], [1.72, 3.54, 36.49], [1.72, 0.27, 36.49], [3.0, 5.72, 35.36], [5.39, 1.91, 35.31], [0.18, -0.0, 35.25], [0.18, 3.81, 35.25], [0.58, 5.72, 35.2], [2.97, 1.91, 35.14], [4.27, 4.09, 34.0], [4.27, 7.35, 34.0], [1.47, 3.52, 33.76], [1.47, 0.29, 33.76], [0.15, 5.72, 32.57], [3.36, 1.91, 32.54], [2.98, 7.62, 32.52], [2.98, 3.81, 32.52], [2.58, 5.72, 32.48], [0.19, 1.91, 32.42], [4.47, 4.07, 31.24], [4.47, 7.36, 31.24], [1.69, 3.54, 31.02], [1.69, 0.27, 31.01], [2.97, 5.72, 29.92], [5.41, 1.91, 29.91], [0.17, 0.03, 29.72], [0.17, 3.78, 29.72], [0.55, 5.72, 29.82], [3.01, 1.91, 29.77], [4.22, 4.11, 28.53], [4.22, 7.33, 28.53]], "largest_force_eV_per_A": 0.006}, "notes_on_the_results": {"warnings": ["LaGaO₃'s bare levels, and so the dipole, are those of its partly filled plane, and may be far from a real surface's. So may the line-up, where the crystals hardly bond."]}, "run_times": ["structure search with the learned potential PET-MAD and D3 (142 atoms): 368 s on 16 vCPUs (Intel Xeon).", "r²SCAN+rVV10 potentials and edges of a bulk crystal in our DFT code, 2 runs (20 to 36 atoms): 6 to 10 s each on 16 vCPUs (AMD EPYC).", "HSE06 band edges of a bulk crystal in our DFT code, 2 runs (20 to 36 atoms): 12 to 20 s each on 60 vCPUs (AMD EPYC).", "r²SCAN+rVV10 relaxation of a slab in our DFT code, 5 runs (70 to 142 atoms): 38 to 381 s each on 16 vCPUs (AMD EPYC).", "r²SCAN+rVV10 single point of a slab in our DFT code, 5 runs (70 to 142 atoms): 38 to 287 s each on 16 vCPUs (AMD EPYC, Intel Xeon)."]}